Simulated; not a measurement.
{"series": "Thermal ALD on Ir(111) from Ir(CH2CHCH2)3", "what_changes": "the co-reactant", "about": "These values are gathered from the members' own records, and the series may have further members that aren't given here. A pair of members is compared in the methods that have both. The methods disagree on it if two put it in opposite orders, each by more than any stated margin, and it's otherwise too close to tell if one is within that margin. Signs are counted likewise. A percentage is null where the mean size is within the margin. Agreement between methods doesn't show that they're right.", "quantities": [{"quantity": "the lowest temperature at which the film grows, limited or not, in K", "methods_and_checks": ["Our own mean-field simulations of thermal ALD on one face of the film, every 25 °C from 50 to 650 °C, with rate constants from plane-wave DFT: rev-vdW-DF2's structures and vibrations, and each functional's single points. The model has only the film's own surface and buries free carbon only where a quantity says so, so it can miss the decomposition that ends a real window. It assumes that by-products never return, so that an uphill cycle can run, that a dose of Si or B limits itself, and that just one layer of a compound film can react in a cycle, and mixes freely. It also assumes that H and a co-reactant's own species don't crowd the precursor's, though in DFT's layers they do. Many windows rest on that, so a note gives rev-vdW-DF2's value with shared crowding where it differs. Each cycle has its own list of steps, whose choice can change a carbon-bearing precursor's growth hundreds of times, and decide whether there is any. A full layer can jam, since a step's products need their whole size in it, which can give a false lack of growth. Growth counts as the film's where it's near its composition, the precursor doesn't go on depositing with its residues, and no one foreign solid stays favoured, with over one atom a nm² of its foreign elements on the face, through all the doses (in unlimited growth, the precursor's) of the last cycle, or of most of the last ones where they swing. One usually is after some dose, so a real film may be impure. Growth doesn't count as self-limited where a longer dose of the precursor, or of a co-reactant with Al or Zn, was found to raise the deposit steeply, to several layers. All four functionals put every checked deposition from a halide, a carbonyl or RuO4 too far uphill, by about half of its enthalpy's mean size, so a lack of growth, or etching, may be false even where they agree. This model missed our pass mark against published processes (70% of each outcome right, and temperatures within 50 K, better than guessing their median and 75% in order). So did an earlier version, whose cases guided its changes. It ran at its own doses, on flat faces, and is fitted to no case, but wasn't built blind to any. Growth counted, self-limited or not, at any temperature that the paper tried, unless one foreign solid stayed favoured. The figures are rev-vdW-DF2's. Its new cases are too few for a pass. Of 6 processes that grew the metal, it grew it in 3, but all of those are just old cases with one more dose. In 6 that grew an oxide or a nitride, it grew no metal, but nothing else either. For 7 precursors, its temperatures of decomposition were a mean 219 K from the published ones (42% of the absolute temperature; +162 K with its sign), or 120 K (23%; +40 K) if their carbon can become graphite, against 85 K for guessing their median. Many of the published ones are only upper bounds, and one is disputed. On the old cases, which are no test of the changes, it grew the metal in 19 of the 24 that did (RPBE in 4, and rev-vdW-DF2 in 2 if every adsorbate crowds every other), and wrongly in 3 of the 11 that didn't. It was off by 78 K (16%; +58 K) in 18 lowest reported temperatures of growth, against 47 K for guessing, and by 267 K (50%; +255 K) in 8 of decomposition, or 126 K (24%; +37 K) with graphite, against 86 K. Temperatures outside 50 to 650 °C count as those ends, and without graphite 9 of the 15 precursors didn't decompose below 650 °C. Most of the processes that grew the metal burn the ligands of Ru, Rh or Ir, and none confirms the model's growth from a chloride, or of a silicide or an aluminide. The model also missed our pass mark on published processes for Co, Cu, Ni, Pt, W and four nitrides, with no silicide or aluminide among them. They were listed beforehand, but the model was then changed after runs on closely related cycles, and a few weren't calculated. In rev-vdW-DF2 it grew the metal in 13 of 15 that did (7 if every adsorbate crowds every other, and 4 in RPBE), though two of those were only a Cu precursor's own decomposition. The count stayed at 13 until more of nitrogen's steps were added, which made it 14, but that came after these results had been seen, so the gain is no test. It grew the metal in just 2 of 12 more that had been set aside as poorer tests. It grew a conducting nitride in 2 of 10 that did, and only from 450 °C. Of 28 that gave an oxide, another nitride or nothing, it wrongly grew the conductor in 11 (4 with that crowding), and nothing in 14. With O₂ or O₃ as the only co-reactant, all 12 processes of Co, Cu, Ni and W really gave oxides, but it gave the metal in 7. It was off by a mean 122 K (23% of the absolute temperature; +89 K with its sign) in 11 lowest reported temperatures of growth, most of all on the nitrides, against 79 K for guessing their median. In 11 temperatures of decomposition, many only bounds and none on Cu or Ni, it was off by 264 K (51%; +264 K), or 135 K (26%; +84 K) with graphite, against 66 K. Those figures count as 650 °C the 2 that didn't grow below that, and the 7 that didn't decompose (1 with graphite)."], "members": [{"member": "(CH3)2NNH2", "note": "None up to 923 K in rev-vdW-DF2, r²SCAN+rVV10, optB88-vdW and RPBE. With shared crowding, 623 K. The cycles already deposit from 498 K in rev-vdW-DF2 (solid C), 523 K in r²SCAN+rVV10 (solid C) and 523 K in optB88-vdW (solid C), and only the favouring of that solid keeps this from counting. How much of it would form wasn't calculated. As the precursor lands, a ligand already lets go of much of its hold on the metal, so its binding includes that, and its first barriers aren't those of the whole molecule. Whether a search finds such a form is partly chance, and can make similar precursors' binding differ by over 2 eV. The precursor's carbon has no sink in the model's main runs, so any that stays shuts the face, and limits the growth by assumption. A lack of deposition by the precursor alone, or a window's upper end, is therefore no sign that it's stable."}, {"member": "(CH3)3CNH2", "note": "None up to 923 K in rev-vdW-DF2, r²SCAN+rVV10, optB88-vdW and RPBE. The cycles already deposit from 698 K in rev-vdW-DF2 (solid C), 698 K in r²SCAN+rVV10 (solid C) and 673 K in optB88-vdW (solid C), and only the favouring of that solid keeps this from counting. How much of it would form wasn't calculated. As the precursor lands, a ligand already lets go of much of its hold on the metal, so its binding includes that, and its first barriers aren't those of the whole molecule. Whether a search finds such a form is partly chance, and can make similar precursors' binding differ by over 2 eV. The precursor's carbon has no sink in the model's main runs, so any that stays shuts the face, and limits the growth by assumption. A lack of deposition by the precursor alone, or a window's upper end, is therefore no sign that it's stable."}, {"member": "CH3CH(CH3)OH", "note": "None up to 923 K in rev-vdW-DF2, r²SCAN+rVV10, optB88-vdW and RPBE. The cycles already deposit from 648 K in rev-vdW-DF2 (solid C), 573 K in r²SCAN+rVV10 (solid C) and 623 K in optB88-vdW (solid C), and only the favouring of that solid keeps this from counting. How much of it would form wasn't calculated. As the precursor lands, a ligand already lets go of much of its hold on the metal, so its binding includes that, and its first barriers aren't those of the whole molecule. Whether a search finds such a form is partly chance, and can make similar precursors' binding differ by over 2 eV. The precursor's carbon has no sink in the model's main runs, so any that stays shuts the face, and limits the growth by assumption. A lack of deposition by the precursor alone, or a window's upper end, is therefore no sign that it's stable."}, {"member": "CH3CH2I and then H2", "note": "None up to 923 K in rev-vdW-DF2, optB88-vdW and RPBE. With shared crowding, 648 K. The cycles already deposit from 348 K in rev-vdW-DF2 (solid C) and 373 K in optB88-vdW (solid C), and only the favouring of that solid keeps this from counting. How much of it would form wasn't calculated. As the precursor lands, a ligand already lets go of much of its hold on the metal, so its binding includes that, and its first barriers aren't those of the whole molecule. Whether a search finds such a form is partly chance, and can make similar precursors' binding differ by over 2 eV. The precursor's carbon has no sink in the model's main runs, so any that stays shuts the face, and limits the growth by assumption. A lack of deposition by the precursor alone, or a window's upper end, is therefore no sign that it's stable.", "r²SCAN+rVV10": 373.0}, {"member": "CH3CH2OH", "note": "None up to 923 K in rev-vdW-DF2, r²SCAN+rVV10, optB88-vdW and RPBE. The cycles already deposit from 648 K in rev-vdW-DF2 (solid C), 573 K in r²SCAN+rVV10 (solid C) and 623 K in optB88-vdW (solid C), and only the favouring of that solid keeps this from counting. How much of it would form wasn't calculated. As the precursor lands, a ligand already lets go of much of its hold on the metal, so its binding includes that, and its first barriers aren't those of the whole molecule. Whether a search finds such a form is partly chance, and can make similar precursors' binding differ by over 2 eV. The precursor's carbon has no sink in the model's main runs, so any that stays shuts the face, and limits the growth by assumption. A lack of deposition by the precursor alone, or a window's upper end, is therefore no sign that it's stable."}, {"member": "CH3OH", "note": "None up to 923 K in rev-vdW-DF2, r²SCAN+rVV10, optB88-vdW and RPBE. The cycles already deposit from 648 K in rev-vdW-DF2 (solid C), 573 K in r²SCAN+rVV10 (solid C) and 623 K in optB88-vdW (solid C), and only the favouring of that solid keeps this from counting. How much of it would form wasn't calculated. As the precursor lands, a ligand already lets go of much of its hold on the metal, so its binding includes that, and its first barriers aren't those of the whole molecule. Whether a search finds such a form is partly chance, and can make similar precursors' binding differ by over 2 eV. The precursor's carbon has no sink in the model's main runs, so any that stays shuts the face, and limits the growth by assumption. A lack of deposition by the precursor alone, or a window's upper end, is therefore no sign that it's stable."}, {"member": "H2", "note": "None up to 923 K in rev-vdW-DF2, optB88-vdW and RPBE. The cycles already deposit from 348 K in rev-vdW-DF2 (solid C) and 373 K in optB88-vdW (solid C), and only the favouring of that solid keeps this from counting. How much of it would form wasn't calculated. As the precursor lands, a ligand already lets go of much of its hold on the metal, so its binding includes that, and its first barriers aren't those of the whole molecule. Whether a search finds such a form is partly chance, and can make similar precursors' binding differ by over 2 eV. The precursor's carbon has no sink in the model's main runs, so any that stays shuts the face, and limits the growth by assumption. A lack of deposition by the precursor alone, or a window's upper end, is therefore no sign that it's stable.", "r²SCAN+rVV10": 373.0}, {"member": "H2O", "note": "None up to 923 K in RPBE. With shared crowding, none. The cycles already deposit from 448 K in rev-vdW-DF2 (solid C), 498 K in r²SCAN+rVV10 (solid C) and 448 K in optB88-vdW (solid C), and only the favouring of that solid keeps this from counting. How much of it would form wasn't calculated. At 325 °C rev-vdW-DF2 favours solid C after Ir(CH2CHCH2)3, by 1.13 eV an atom. The model keeps such atoms on top, for another dose to remove, so a real film may be less pure, or that solid. As the precursor lands, a ligand already lets go of much of its hold on the metal, so its binding includes that, and its first barriers aren't those of the whole molecule. Whether a search finds such a form is partly chance, and can make similar precursors' binding differ by over 2 eV. The precursor's carbon has no sink in the model's main runs, so any that stays shuts the face, and limits the growth by assumption. A lack of deposition by the precursor alone, or a window's upper end, is therefore no sign that it's stable.", "rev-vdW-DF2": 523.0, "r²SCAN+rVV10": 523.0, "optB88-vdW": 498.0}, {"member": "H2O2", "note": "None up to 923 K in RPBE. With shared crowding, 623 K. The cycles already deposit from 348 K in rev-vdW-DF2 (solid C), 373 K in r²SCAN+rVV10 (solid C) and 398 K in optB88-vdW (solid IrO2), and only the favouring of that solid keeps this from counting. How much of it would form wasn't calculated. The model keeps such atoms on top, for another dose to remove, so a real film may be less pure, or that solid. As the precursor lands, a ligand already lets go of much of its hold on the metal, so its binding includes that, and its first barriers aren't those of the whole molecule. Whether a search finds such a form is partly chance, and can make similar precursors' binding differ by over 2 eV. The precursor's carbon has no sink in the model's main runs, so any that stays shuts the face, and limits the growth by assumption. A lack of deposition by the precursor alone, or a window's upper end, is therefore no sign that it's stable. IrO2 or IrO3 leaves as fast as its vapour pressure in the model allows at 325 to 600 and 650 °C in rev-vdW-DF2; 500 to 650 °C in r²SCAN+rVV10; 325 to 650 °C in optB88-vdW. That rate is an upper bound, and the pressure can be several powers of ten off, so any etching, onset or end of growth there is unsure.", "rev-vdW-DF2": 448.0, "r²SCAN+rVV10": 473.0, "optB88-vdW": 473.0}, {"member": "HCHO", "note": "None up to 923 K in rev-vdW-DF2, r²SCAN+rVV10, optB88-vdW and RPBE. The cycles already deposit from 473 K in rev-vdW-DF2 (solid C), 423 K in r²SCAN+rVV10 (solid C) and 473 K in optB88-vdW (solid C), and only the favouring of that solid keeps this from counting. How much of it would form wasn't calculated. As the precursor lands, a ligand already lets go of much of its hold on the metal, so its binding includes that, and its first barriers aren't those of the whole molecule. Whether a search finds such a form is partly chance, and can make similar precursors' binding differ by over 2 eV. The precursor's carbon has no sink in the model's main runs, so any that stays shuts the face, and limits the growth by assumption. A lack of deposition by the precursor alone, or a window's upper end, is therefore no sign that it's stable."}, {"member": "HCOOH", "note": "None up to 923 K in r²SCAN+rVV10 and RPBE. With shared crowding, 598 K. The cycles already deposit from 573 K in rev-vdW-DF2 (solid C), 498 K in r²SCAN+rVV10 (solid C) and 523 K in optB88-vdW (solid C), and only the favouring of that solid keeps this from counting. How much of it would form wasn't calculated. At 400 °C rev-vdW-DF2 favours solid C after Ir(CH2CHCH2)3, by 1.14 eV an atom. The model keeps such atoms on top, for another dose to remove, so a real film may be less pure, or that solid. As the precursor lands, a ligand already lets go of much of its hold on the metal, so its binding includes that, and its first barriers aren't those of the whole molecule. Whether a search finds such a form is partly chance, and can make similar precursors' binding differ by over 2 eV. The precursor's carbon has no sink in the model's main runs, so any that stays shuts the face, and limits the growth by assumption. A lack of deposition by the precursor alone, or a window's upper end, is therefore no sign that it's stable.", "rev-vdW-DF2": 648.0, "optB88-vdW": 598.0}, {"member": "HI and then H2", "note": "None up to 923 K in rev-vdW-DF2, optB88-vdW and RPBE. With shared crowding, 473 K. The cycles already deposit from 348 K in rev-vdW-DF2 (solid C) and 373 K in optB88-vdW (solid C), and only the favouring of that solid keeps this from counting. How much of it would form wasn't calculated. As the precursor lands, a ligand already lets go of much of its hold on the metal, so its binding includes that, and its first barriers aren't those of the whole molecule. Whether a search finds such a form is partly chance, and can make similar precursors' binding differ by over 2 eV. The precursor's carbon has no sink in the model's main runs, so any that stays shuts the face, and limits the growth by assumption. A lack of deposition by the precursor alone, or a window's upper end, is therefore no sign that it's stable.", "r²SCAN+rVV10": 373.0}, {"member": "N2H4", "note": "None up to 923 K in r²SCAN+rVV10 and RPBE. With shared crowding, 648 K. The cycles already deposit from 498 K in rev-vdW-DF2 (solid C), 473 K in r²SCAN+rVV10 (solid C) and 523 K in optB88-vdW (solid C), and only the favouring of that solid keeps this from counting. How much of it would form wasn't calculated. At 375 °C rev-vdW-DF2 favours solid C after Ir(CH2CHCH2)3, by 1.14 eV an atom. The model keeps such atoms on top, for another dose to remove, so a real film may be less pure, or that solid. As the precursor lands, a ligand already lets go of much of its hold on the metal, so its binding includes that, and its first barriers aren't those of the whole molecule. Whether a search finds such a form is partly chance, and can make similar precursors' binding differ by over 2 eV. The precursor's carbon has no sink in the model's main runs, so any that stays shuts the face, and limits the growth by assumption. A lack of deposition by the precursor alone, or a window's upper end, is therefore no sign that it's stable. Near or below the simulated amounts of NH*, DFT's layers rebuild the face or react, so their saturation is unsure, and a real face may go on reacting.", "rev-vdW-DF2": 598.0, "optB88-vdW": 598.0}, {"member": "N2O", "note": "None up to 923 K in RPBE. With shared crowding, 598 K. The cycles already deposit from 398 K in rev-vdW-DF2 (solid C), 423 K in r²SCAN+rVV10 (solid C) and 423 K in optB88-vdW (solid C), and only the favouring of that solid keeps this from counting. How much of it would form wasn't calculated. At 300 °C rev-vdW-DF2 favours solid C after Ir(CH2CHCH2)3, by 1.13 eV an atom; and IrO2 after N2O, by 0.21 eV an atom. The model keeps such atoms on top, for another dose to remove, so a real film may be less pure, or that solid. As the precursor lands, a ligand already lets go of much of its hold on the metal, so its binding includes that, and its first barriers aren't those of the whole molecule. Whether a search finds such a form is partly chance, and can make similar precursors' binding differ by over 2 eV. The precursor's carbon has no sink in the model's main runs, so any that stays shuts the face, and limits the growth by assumption. A lack of deposition by the precursor alone, or a window's upper end, is therefore no sign that it's stable. IrO3 leaves as fast as its vapour pressure in the model allows at 325 to 400 °C in rev-vdW-DF2; 500 to 625 °C in r²SCAN+rVV10; 325 to 475 °C in optB88-vdW. That rate is an upper bound, and the pressure can be several powers of ten off, so any etching, onset or end of growth there is unsure. Up to 400 °C the film is etched as IrO3 in only some functionals (400 °C in rev-vdW-DF2; 350 to 400 °C in RPBE), so that may be their error. At 350 °C that gas's vapour pressure is about 1e-5 Pa in rev-vdW-DF2, 1e-10 Pa in r²SCAN+rVV10, 1e-6 Pa in optB88-vdW and 1e6 Pa in RPBE.", "rev-vdW-DF2": 523.0, "r²SCAN+rVV10": 573.0, "optB88-vdW": 498.0}, {"member": "NH3", "note": "None up to 923 K in r²SCAN+rVV10 and RPBE. With shared crowding, none. The cycles already deposit from 573 K in rev-vdW-DF2 (solid C), 573 K in r²SCAN+rVV10 (solid C) and 573 K in optB88-vdW (solid C), and only the favouring of that solid keeps this from counting. How much of it would form wasn't calculated. At 375 °C rev-vdW-DF2 favours solid C after Ir(CH2CHCH2)3, by 1.14 eV an atom. The model keeps such atoms on top, for another dose to remove, so a real film may be less pure, or that solid. As the precursor lands, a ligand already lets go of much of its hold on the metal, so its binding includes that, and its first barriers aren't those of the whole molecule. Whether a search finds such a form is partly chance, and can make similar precursors' binding differ by over 2 eV. The precursor's carbon has no sink in the model's main runs, so any that stays shuts the face, and limits the growth by assumption. A lack of deposition by the precursor alone, or a window's upper end, is therefore no sign that it's stable.", "rev-vdW-DF2": 623.0, "optB88-vdW": 623.0}, {"member": "NH3 and then H2", "note": "None up to 923 K in RPBE. With shared crowding, none. The cycles already deposit from 348 K in rev-vdW-DF2 (solid C) and 373 K in optB88-vdW (solid C), and only the favouring of that solid keeps this from counting. How much of it would form wasn't calculated. At 375 °C rev-vdW-DF2 favours solid C after Ir(CH2CHCH2)3, by 1.14 eV an atom. The model keeps such atoms on top, for another dose to remove, so a real film may be less pure, or that solid. As the precursor lands, a ligand already lets go of much of its hold on the metal, so its binding includes that, and its first barriers aren't those of the whole molecule. Whether a search finds such a form is partly chance, and can make similar precursors' binding differ by over 2 eV. The precursor's carbon has no sink in the model's main runs, so any that stays shuts the face, and limits the growth by assumption. A lack of deposition by the precursor alone, or a window's upper end, is therefore no sign that it's stable.", "rev-vdW-DF2": 598.0, "r²SCAN+rVV10": 373.0, "optB88-vdW": 623.0}, {"member": "O2", "note": "None up to 923 K in RPBE. With shared crowding, 623 K. The cycles already deposit from 348 K in rev-vdW-DF2 (solid C), 398 K in r²SCAN+rVV10 (solid C) and 348 K in optB88-vdW (solid IrO2), and only the favouring of that solid keeps this from counting. How much of it would form wasn't calculated. The model keeps such atoms on top, for another dose to remove, so a real film may be less pure, or that solid. As the precursor lands, a ligand already lets go of much of its hold on the metal, so its binding includes that, and its first barriers aren't those of the whole molecule. Whether a search finds such a form is partly chance, and can make similar precursors' binding differ by over 2 eV. The precursor's carbon has no sink in the model's main runs, so any that stays shuts the face, and limits the growth by assumption. A lack of deposition by the precursor alone, or a window's upper end, is therefore no sign that it's stable. IrO2 or IrO3 leaves as fast as its vapour pressure in the model allows at 325 to 650 °C in rev-vdW-DF2; 500 to 650 °C in r²SCAN+rVV10; 325 to 650 °C in optB88-vdW. That rate is an upper bound, and the pressure can be several powers of ten off, so any etching, onset or end of growth there is unsure. Up to 400 °C the film is etched as IrO3 in only some functionals (400 °C in rev-vdW-DF2; 50 to 400 °C in RPBE), so that may be their error. At 50 °C that gas's vapour pressure is about 1e-21 Pa in rev-vdW-DF2, 1e-30 Pa in r²SCAN+rVV10, 1e-22 Pa in optB88-vdW and 1e2 Pa in RPBE.", "rev-vdW-DF2": 448.0, "r²SCAN+rVV10": 498.0, "optB88-vdW": 473.0}, {"member": "O2 and then CH3OH", "note": "None up to 923 K in RPBE. With shared crowding, 573 K. The cycles already deposit from 348 K in rev-vdW-DF2 (solid C), 398 K in r²SCAN+rVV10 (solid C) and 373 K in optB88-vdW (solid C), and only the favouring of that solid keeps this from counting. How much of it would form wasn't calculated. The model keeps such atoms on top, for another dose to remove, so a real film may be less pure, or that solid. As the precursor lands, a ligand already lets go of much of its hold on the metal, so its binding includes that, and its first barriers aren't those of the whole molecule. Whether a search finds such a form is partly chance, and can make similar precursors' binding differ by over 2 eV. The precursor's carbon has no sink in the model's main runs, so any that stays shuts the face, and limits the growth by assumption. A lack of deposition by the precursor alone, or a window's upper end, is therefore no sign that it's stable. IrO2 or IrO3 leaves as fast as its vapour pressure in the model allows at 325 to 650 °C in rev-vdW-DF2; 500 to 650 °C in r²SCAN+rVV10; 325 to 650 °C in optB88-vdW. That rate is an upper bound, and the pressure can be several powers of ten off, so any etching, onset or end of growth there is unsure. Up to 400 °C the film is etched as IrO3 in only some functionals (375 to 400 °C in rev-vdW-DF2; 400 °C in optB88-vdW; 50 to 400 °C in RPBE), so that may be their error. At 50 °C that gas's vapour pressure is about 1e-21 Pa in rev-vdW-DF2, 1e-30 Pa in r²SCAN+rVV10, 1e-22 Pa in optB88-vdW and 1e2 Pa in RPBE.", "rev-vdW-DF2": 398.0, "r²SCAN+rVV10": 498.0, "optB88-vdW": 423.0}, {"member": "O2 and then H2", "note": "None up to 923 K in RPBE. With shared crowding, 448 K. The cycles already deposit from 323 K in rev-vdW-DF2 (solid C) and 323 K in optB88-vdW (solid C), and only the favouring of that solid keeps this from counting. How much of it would form wasn't calculated. The model keeps such atoms on top, for another dose to remove, so a real film may be less pure, or that solid. As the precursor lands, a ligand already lets go of much of its hold on the metal, so its binding includes that, and its first barriers aren't those of the whole molecule. Whether a search finds such a form is partly chance, and can make similar precursors' binding differ by over 2 eV. The precursor's carbon has no sink in the model's main runs, so any that stays shuts the face, and limits the growth by assumption. A lack of deposition by the precursor alone, or a window's upper end, is therefore no sign that it's stable. IrO2 or IrO3 leaves as fast as its vapour pressure in the model allows at 325 to 650 °C in rev-vdW-DF2; 500 to 650 °C in r²SCAN+rVV10; 325 to 650 °C in optB88-vdW. That rate is an upper bound, and the pressure can be several powers of ten off, so any etching, onset or end of growth there is unsure. At 50 °C in rev-vdW-DF2 the cycles don't settle, but swing, and their mean is given. Such swings need the model's uniform layer, and may not be real. Up to 400 °C the film is etched as IrO3 in only some functionals (375 to 400 °C in rev-vdW-DF2; 400 °C in optB88-vdW; 50 to 400 °C in RPBE), so that may be their error. At 50 °C that gas's vapour pressure is about 1e-21 Pa in rev-vdW-DF2, 1e-30 Pa in r²SCAN+rVV10, 1e-22 Pa in optB88-vdW and 1e2 Pa in RPBE.", "rev-vdW-DF2": 373.0, "r²SCAN+rVV10": 348.0, "optB88-vdW": 423.0}, {"member": "O2 and then NH3", "note": "None up to 923 K in RPBE. With shared crowding, none. The cycles already deposit from 348 K in rev-vdW-DF2 (solid C), 398 K in r²SCAN+rVV10 (solid C) and 348 K in optB88-vdW (solid IrO2), and only the favouring of that solid keeps this from counting. How much of it would form wasn't calculated. At 250 °C rev-vdW-DF2 favours solid C after Ir(CH2CHCH2)3, by 1.05 eV an atom; and IrO2 after O2, by 0.46 eV an atom. The model keeps such atoms on top, for another dose to remove, so a real film may be less pure, or that solid. As the precursor lands, a ligand already lets go of much of its hold on the metal, so its binding includes that, and its first barriers aren't those of the whole molecule. Whether a search finds such a form is partly chance, and can make similar precursors' binding differ by over 2 eV. The precursor's carbon has no sink in the model's main runs, so any that stays shuts the face, and limits the growth by assumption. A lack of deposition by the precursor alone, or a window's upper end, is therefore no sign that it's stable. IrO2 or IrO3 leaves as fast as its vapour pressure in the model allows at 325 to 650 °C in rev-vdW-DF2; 500 to 650 °C in r²SCAN+rVV10; 325 to 650 °C in optB88-vdW. That rate is an upper bound, and the pressure can be several powers of ten off, so any etching, onset or end of growth there is unsure. Such swings need the model's uniform layer, and may not be real. Up to 400 °C the film is etched as IrO3 in only some functionals (375 to 400 °C in rev-vdW-DF2; 400 °C in optB88-vdW; 50 to 400 °C in RPBE), so that may be their error. At 50 °C that gas's vapour pressure is about 1e-21 Pa in rev-vdW-DF2, 1e-30 Pa in r²SCAN+rVV10, 1e-22 Pa in optB88-vdW and 1e2 Pa in RPBE.", "rev-vdW-DF2": 423.0, "r²SCAN+rVV10": 473.0, "optB88-vdW": 448.0}, {"member": "O3", "note": "None up to 923 K in RPBE. With shared crowding, 623 K. The cycles already deposit from 348 K in rev-vdW-DF2 (solid IrO2), 348 K in r²SCAN+rVV10 (solid IrO2) and 398 K in optB88-vdW (solid IrO2), and only the favouring of that solid keeps this from counting. How much of it would form wasn't calculated. The model keeps such atoms on top, for another dose to remove, so a real film may be less pure, or that solid. As the precursor lands, a ligand already lets go of much of its hold on the metal, so its binding includes that, and its first barriers aren't those of the whole molecule. Whether a search finds such a form is partly chance, and can make similar precursors' binding differ by over 2 eV. The precursor's carbon has no sink in the model's main runs, so any that stays shuts the face, and limits the growth by assumption. A lack of deposition by the precursor alone, or a window's upper end, is therefore no sign that it's stable. IrO2 or IrO3 leaves as fast as its vapour pressure in the model allows at 325 to 350 and 425 to 650 °C in rev-vdW-DF2; 500 to 650 °C in r²SCAN+rVV10; 325 to 650 °C in optB88-vdW. That rate is an upper bound, and the pressure can be several powers of ten off, so any etching, onset or end of growth there is unsure. Up to 400 °C the film is etched as IrO3 in only some functionals (50 to 400 °C in RPBE), so that may be their error. At 50 °C that gas's vapour pressure is about 1e-21 Pa in rev-vdW-DF2, 1e-30 Pa in r²SCAN+rVV10, 1e-22 Pa in optB88-vdW and 1e2 Pa in RPBE. Near or below the simulated amounts of O*, DFT's layers rebuild the face or react, so their saturation is unsure, and a real face may go on reacting.", "rev-vdW-DF2": 423.0, "r²SCAN+rVV10": 448.0, "optB88-vdW": 423.0}, {"member": "O3 and then H2", "note": "None up to 923 K in RPBE. Perhaps lower in optB88-vdW. With shared crowding, 498 K. At 250 °C rev-vdW-DF2 favours solid C after Ir(CH2CHCH2)3, by 1.07 eV an atom; and IrO2 after O3, by 1.05 eV an atom. The model keeps such atoms on top, for another dose to remove, so a real film may be less pure, or that solid. As the precursor lands, a ligand already lets go of much of its hold on the metal, so its binding includes that, and its first barriers aren't those of the whole molecule. Whether a search finds such a form is partly chance, and can make similar precursors' binding differ by over 2 eV. The precursor's carbon has no sink in the model's main runs, so any that stays shuts the face, and limits the growth by assumption. A lack of deposition by the precursor alone, or a window's upper end, is therefore no sign that it's stable. IrO2 or IrO3 leaves as fast as its vapour pressure in the model allows at 325 to 350 and 425 to 650 °C in rev-vdW-DF2; 500 to 650 °C in r²SCAN+rVV10; 325 to 650 °C in optB88-vdW. That rate is an upper bound, and the pressure can be several powers of ten off, so any etching, onset or end of growth there is unsure. Up to 400 °C the film is etched as IrO3 in only some functionals (400 °C in rev-vdW-DF2; 400 °C in optB88-vdW; 50 to 400 °C in RPBE), so that may be their error. At 50 °C that gas's vapour pressure is about 1e-21 Pa in rev-vdW-DF2, 1e-30 Pa in r²SCAN+rVV10, 1e-22 Pa in optB88-vdW and 1e2 Pa in RPBE.", "rev-vdW-DF2": 373.0, "r²SCAN+rVV10": 373.0, "optB88-vdW": 323.0}, {"member": "chd", "note": "None up to 923 K in rev-vdW-DF2, optB88-vdW and RPBE. The cycles already deposit from 848 K in optB88-vdW (solid C), and only the favouring of that solid keeps this from counting. How much of it would form wasn't calculated. As the precursor lands, a ligand already lets go of much of its hold on the metal, so its binding includes that, and its first barriers aren't those of the whole molecule. Whether a search finds such a form is partly chance, and can make similar precursors' binding differ by over 2 eV. The precursor's carbon has no sink in the model's main runs, so any that stays shuts the face, and limits the growth by assumption. A lack of deposition by the precursor alone, or a window's upper end, is therefore no sign that it's stable.", "r²SCAN+rVV10": 373.0}], "agreement": {"margin": 25.0, "all methods": {"on_each_member's_sign": {"agree": 13, "disagree": 0}, "on_each_pair's_order": {"agree": 42, "disagree": 7, "too_close_to_tell": 29}}, "rev-vdW-DF2 against r²SCAN+rVV10": {"on_each_member's_sign": {"agree": 10, "disagree": 0}, "on_each_pair's_order": {"agree": 20, "disagree": 7, "too_close_to_tell": 18}, "mean_difference": -5.0, "mean_absolute_difference_as_percent_of_the_mean_size": 12.0}, "optB88-vdW against r²SCAN+rVV10": {"on_each_member's_sign": {"agree": 10, "disagree": 0}, "on_each_pair's_order": {"agree": 17, "disagree": 7, "too_close_to_tell": 21}, "mean_difference": 2.5, "mean_absolute_difference_as_percent_of_the_mean_size": 13.6, "mean_absolute_difference_in_changes_between_members_as_percent_of_their_mean_size": 109.7}}}, {"quantity": "the width of the film's window of self-limited growth up to 400 °C, in K (25 for each temperature in it)", "methods_and_checks": ["Our own mean-field simulations of thermal ALD on one face of the film, every 25 °C from 50 to 650 °C, with rate constants from plane-wave DFT: rev-vdW-DF2's structures and vibrations, and each functional's single points. The model has only the film's own surface and buries free carbon only where a quantity says so, so it can miss the decomposition that ends a real window. It assumes that by-products never return, so that an uphill cycle can run, that a dose of Si or B limits itself, and that just one layer of a compound film can react in a cycle, and mixes freely. It also assumes that H and a co-reactant's own species don't crowd the precursor's, though in DFT's layers they do. Many windows rest on that, so a note gives rev-vdW-DF2's value with shared crowding where it differs. Each cycle has its own list of steps, whose choice can change a carbon-bearing precursor's growth hundreds of times, and decide whether there is any. A full layer can jam, since a step's products need their whole size in it, which can give a false lack of growth. Growth counts as the film's where it's near its composition, the precursor doesn't go on depositing with its residues, and no one foreign solid stays favoured, with over one atom a nm² of its foreign elements on the face, through all the doses (in unlimited growth, the precursor's) of the last cycle, or of most of the last ones where they swing. One usually is after some dose, so a real film may be impure. Growth doesn't count as self-limited where a longer dose of the precursor, or of a co-reactant with Al or Zn, was found to raise the deposit steeply, to several layers. All four functionals put every checked deposition from a halide, a carbonyl or RuO4 too far uphill, by about half of its enthalpy's mean size, so a lack of growth, or etching, may be false even where they agree. This model missed our pass mark against published processes (70% of each outcome right, and temperatures within 50 K, better than guessing their median and 75% in order). So did an earlier version, whose cases guided its changes. It ran at its own doses, on flat faces, and is fitted to no case, but wasn't built blind to any. Growth counted, self-limited or not, at any temperature that the paper tried, unless one foreign solid stayed favoured. The figures are rev-vdW-DF2's. Its new cases are too few for a pass. Of 6 processes that grew the metal, it grew it in 3, but all of those are just old cases with one more dose. In 6 that grew an oxide or a nitride, it grew no metal, but nothing else either. For 7 precursors, its temperatures of decomposition were a mean 219 K from the published ones (42% of the absolute temperature; +162 K with its sign), or 120 K (23%; +40 K) if their carbon can become graphite, against 85 K for guessing their median. Many of the published ones are only upper bounds, and one is disputed. On the old cases, which are no test of the changes, it grew the metal in 19 of the 24 that did (RPBE in 4, and rev-vdW-DF2 in 2 if every adsorbate crowds every other), and wrongly in 3 of the 11 that didn't. It was off by 78 K (16%; +58 K) in 18 lowest reported temperatures of growth, against 47 K for guessing, and by 267 K (50%; +255 K) in 8 of decomposition, or 126 K (24%; +37 K) with graphite, against 86 K. Temperatures outside 50 to 650 °C count as those ends, and without graphite 9 of the 15 precursors didn't decompose below 650 °C. Most of the processes that grew the metal burn the ligands of Ru, Rh or Ir, and none confirms the model's growth from a chloride, or of a silicide or an aluminide. The model also missed our pass mark on published processes for Co, Cu, Ni, Pt, W and four nitrides, with no silicide or aluminide among them. They were listed beforehand, but the model was then changed after runs on closely related cycles, and a few weren't calculated. In rev-vdW-DF2 it grew the metal in 13 of 15 that did (7 if every adsorbate crowds every other, and 4 in RPBE), though two of those were only a Cu precursor's own decomposition. The count stayed at 13 until more of nitrogen's steps were added, which made it 14, but that came after these results had been seen, so the gain is no test. It grew the metal in just 2 of 12 more that had been set aside as poorer tests. It grew a conducting nitride in 2 of 10 that did, and only from 450 °C. Of 28 that gave an oxide, another nitride or nothing, it wrongly grew the conductor in 11 (4 with that crowding), and nothing in 14. With O₂ or O₃ as the only co-reactant, all 12 processes of Co, Cu, Ni and W really gave oxides, but it gave the metal in 7. It was off by a mean 122 K (23% of the absolute temperature; +89 K with its sign) in 11 lowest reported temperatures of growth, most of all on the nitrides, against 79 K for guessing their median. In 11 temperatures of decomposition, many only bounds and none on Cu or Ni, it was off by 264 K (51%; +264 K), or 135 K (26%; +84 K) with graphite, against 66 K. Those figures count as 650 °C the 2 that didn't grow below that, and the 7 that didn't decompose (1 with graphite)."], "members": [{"member": "(CH3)2NNH2", "note": "With shared crowding, 75 K. As the precursor lands, a ligand already lets go of much of its hold on the metal, so its binding includes that, and its first barriers aren't those of the whole molecule. Whether a search finds such a form is partly chance, and can make similar precursors' binding differ by over 2 eV. The precursor's carbon has no sink in the model's main runs, so any that stays shuts the face, and limits the growth by assumption. A lack of deposition by the precursor alone, or a window's upper end, is therefore no sign that it's stable.", "rev-vdW-DF2": 0.0, "r²SCAN+rVV10": 0.0, "optB88-vdW": 0.0, "RPBE": 0.0}, {"member": "(CH3)3CNH2", "note": "As the precursor lands, a ligand already lets go of much of its hold on the metal, so its binding includes that, and its first barriers aren't those of the whole molecule. Whether a search finds such a form is partly chance, and can make similar precursors' binding differ by over 2 eV. The precursor's carbon has no sink in the model's main runs, so any that stays shuts the face, and limits the growth by assumption. A lack of deposition by the precursor alone, or a window's upper end, is therefore no sign that it's stable.", "rev-vdW-DF2": 0.0, "r²SCAN+rVV10": 0.0, "optB88-vdW": 0.0, "RPBE": 0.0}, {"member": "CH3CH(CH3)OH", "note": "As the precursor lands, a ligand already lets go of much of its hold on the metal, so its binding includes that, and its first barriers aren't those of the whole molecule. Whether a search finds such a form is partly chance, and can make similar precursors' binding differ by over 2 eV. The precursor's carbon has no sink in the model's main runs, so any that stays shuts the face, and limits the growth by assumption. A lack of deposition by the precursor alone, or a window's upper end, is therefore no sign that it's stable.", "rev-vdW-DF2": 0.0, "r²SCAN+rVV10": 0.0, "optB88-vdW": 0.0, "RPBE": 0.0}, {"member": "CH3CH2I and then H2", "note": "With shared crowding, 25 K. As the precursor lands, a ligand already lets go of much of its hold on the metal, so its binding includes that, and its first barriers aren't those of the whole molecule. Whether a search finds such a form is partly chance, and can make similar precursors' binding differ by over 2 eV. The precursor's carbon has no sink in the model's main runs, so any that stays shuts the face, and limits the growth by assumption. A lack of deposition by the precursor alone, or a window's upper end, is therefore no sign that it's stable.", "rev-vdW-DF2": 0.0, "optB88-vdW": 0.0, "RPBE": 0.0}, {"member": "CH3CH2OH", "note": "As the precursor lands, a ligand already lets go of much of its hold on the metal, so its binding includes that, and its first barriers aren't those of the whole molecule. Whether a search finds such a form is partly chance, and can make similar precursors' binding differ by over 2 eV. The precursor's carbon has no sink in the model's main runs, so any that stays shuts the face, and limits the growth by assumption. A lack of deposition by the precursor alone, or a window's upper end, is therefore no sign that it's stable.", "rev-vdW-DF2": 0.0, "r²SCAN+rVV10": 0.0, "optB88-vdW": 0.0, "RPBE": 0.0}, {"member": "CH3OH", "note": "As the precursor lands, a ligand already lets go of much of its hold on the metal, so its binding includes that, and its first barriers aren't those of the whole molecule. Whether a search finds such a form is partly chance, and can make similar precursors' binding differ by over 2 eV. The precursor's carbon has no sink in the model's main runs, so any that stays shuts the face, and limits the growth by assumption. A lack of deposition by the precursor alone, or a window's upper end, is therefore no sign that it's stable.", "rev-vdW-DF2": 0.0, "r²SCAN+rVV10": 0.0, "optB88-vdW": 0.0, "RPBE": 0.0}, {"member": "H2", "note": "As the precursor lands, a ligand already lets go of much of its hold on the metal, so its binding includes that, and its first barriers aren't those of the whole molecule. Whether a search finds such a form is partly chance, and can make similar precursors' binding differ by over 2 eV. The precursor's carbon has no sink in the model's main runs, so any that stays shuts the face, and limits the growth by assumption. A lack of deposition by the precursor alone, or a window's upper end, is therefore no sign that it's stable.", "rev-vdW-DF2": 0.0, "optB88-vdW": 0.0, "RPBE": 0.0}, {"member": "H2O", "note": "With shared crowding, 0 K. The precursor's own deposition leaves 0 K of rev-vdW-DF2's window if its carbon can also become graphite with no barrier. At 325 °C rev-vdW-DF2 favours solid C after Ir(CH2CHCH2)3, by 1.13 eV an atom. The model keeps such atoms on top, for another dose to remove, so a real film may be less pure, or that solid. As the precursor lands, a ligand already lets go of much of its hold on the metal, so its binding includes that, and its first barriers aren't those of the whole molecule. Whether a search finds such a form is partly chance, and can make similar precursors' binding differ by over 2 eV. The precursor's carbon has no sink in the model's main runs, so any that stays shuts the face, and limits the growth by assumption. A lack of deposition by the precursor alone, or a window's upper end, is therefore no sign that it's stable.", "RPBE": 0.0}, {"member": "H2O2", "note": "With shared crowding, 25 K. The precursor's own deposition leaves 25 K of rev-vdW-DF2's window if its carbon can also become graphite with no barrier. The model keeps such atoms on top, for another dose to remove, so a real film may be less pure, or that solid. As the precursor lands, a ligand already lets go of much of its hold on the metal, so its binding includes that, and its first barriers aren't those of the whole molecule. Whether a search finds such a form is partly chance, and can make similar precursors' binding differ by over 2 eV. The precursor's carbon has no sink in the model's main runs, so any that stays shuts the face, and limits the growth by assumption. A lack of deposition by the precursor alone, or a window's upper end, is therefore no sign that it's stable. IrO2 or IrO3 leaves as fast as its vapour pressure in the model allows at 325 to 600 and 650 °C in rev-vdW-DF2; 500 to 650 °C in r²SCAN+rVV10; 325 to 650 °C in optB88-vdW. That rate is an upper bound, and the pressure can be several powers of ten off, so any etching, onset or end of growth there is unsure.", "r²SCAN+rVV10": 150.0, "RPBE": 0.0}, {"member": "HCHO", "note": "As the precursor lands, a ligand already lets go of much of its hold on the metal, so its binding includes that, and its first barriers aren't those of the whole molecule. Whether a search finds such a form is partly chance, and can make similar precursors' binding differ by over 2 eV. The precursor's carbon has no sink in the model's main runs, so any that stays shuts the face, and limits the growth by assumption. A lack of deposition by the precursor alone, or a window's upper end, is therefore no sign that it's stable.", "rev-vdW-DF2": 0.0, "r²SCAN+rVV10": 0.0, "optB88-vdW": 0.0, "RPBE": 0.0}, {"member": "HCOOH", "note": "With shared crowding, 75 K. The precursor's own deposition leaves 0 K of rev-vdW-DF2's window if its carbon can also become graphite with no barrier. At 400 °C rev-vdW-DF2 favours solid C after Ir(CH2CHCH2)3, by 1.14 eV an atom. The model keeps such atoms on top, for another dose to remove, so a real film may be less pure, or that solid. As the precursor lands, a ligand already lets go of much of its hold on the metal, so its binding includes that, and its first barriers aren't those of the whole molecule. Whether a search finds such a form is partly chance, and can make similar precursors' binding differ by over 2 eV. The precursor's carbon has no sink in the model's main runs, so any that stays shuts the face, and limits the growth by assumption. A lack of deposition by the precursor alone, or a window's upper end, is therefore no sign that it's stable.", "rev-vdW-DF2": 50.0, "r²SCAN+rVV10": 0.0, "RPBE": 0.0}, {"member": "HI and then H2", "note": "As the precursor lands, a ligand already lets go of much of its hold on the metal, so its binding includes that, and its first barriers aren't those of the whole molecule. Whether a search finds such a form is partly chance, and can make similar precursors' binding differ by over 2 eV. The precursor's carbon has no sink in the model's main runs, so any that stays shuts the face, and limits the growth by assumption. A lack of deposition by the precursor alone, or a window's upper end, is therefore no sign that it's stable.", "rev-vdW-DF2": 0.0, "optB88-vdW": 0.0, "RPBE": 0.0}, {"member": "N2H4", "note": "With shared crowding, 50 K. The precursor's own deposition leaves 0 K of rev-vdW-DF2's window if its carbon can also become graphite with no barrier. At 375 °C rev-vdW-DF2 favours solid C after Ir(CH2CHCH2)3, by 1.14 eV an atom. The model keeps such atoms on top, for another dose to remove, so a real film may be less pure, or that solid. As the precursor lands, a ligand already lets go of much of its hold on the metal, so its binding includes that, and its first barriers aren't those of the whole molecule. Whether a search finds such a form is partly chance, and can make similar precursors' binding differ by over 2 eV. The precursor's carbon has no sink in the model's main runs, so any that stays shuts the face, and limits the growth by assumption. A lack of deposition by the precursor alone, or a window's upper end, is therefore no sign that it's stable. Near or below the simulated amounts of NH*, DFT's layers rebuild the face or react, so their saturation is unsure, and a real face may go on reacting.", "r²SCAN+rVV10": 0.0, "RPBE": 0.0}, {"member": "N2O", "note": "With shared crowding, 50 K. The precursor's own deposition leaves 0 K of rev-vdW-DF2's window if its carbon can also become graphite with no barrier. At 300 °C rev-vdW-DF2 favours solid C after Ir(CH2CHCH2)3, by 1.13 eV an atom; and IrO2 after N2O, by 0.21 eV an atom. The model keeps such atoms on top, for another dose to remove, so a real film may be less pure, or that solid. As the precursor lands, a ligand already lets go of much of its hold on the metal, so its binding includes that, and its first barriers aren't those of the whole molecule. Whether a search finds such a form is partly chance, and can make similar precursors' binding differ by over 2 eV. The precursor's carbon has no sink in the model's main runs, so any that stays shuts the face, and limits the growth by assumption. A lack of deposition by the precursor alone, or a window's upper end, is therefore no sign that it's stable. IrO3 leaves as fast as its vapour pressure in the model allows at 325 to 400 °C in rev-vdW-DF2; 500 to 625 °C in r²SCAN+rVV10; 325 to 475 °C in optB88-vdW. That rate is an upper bound, and the pressure can be several powers of ten off, so any etching, onset or end of growth there is unsure. Up to 400 °C the film is etched as IrO3 in only some functionals (400 °C in rev-vdW-DF2; 350 to 400 °C in RPBE), so that may be their error. At 350 °C that gas's vapour pressure is about 1e-5 Pa in rev-vdW-DF2, 1e-10 Pa in r²SCAN+rVV10, 1e-6 Pa in optB88-vdW and 1e6 Pa in RPBE.", "r²SCAN+rVV10": 50.0, "RPBE": 0.0}, {"member": "NH3", "note": "With shared crowding, 0 K. The precursor's own deposition leaves 0 K of rev-vdW-DF2's window if its carbon can also become graphite with no barrier. At 375 °C rev-vdW-DF2 favours solid C after Ir(CH2CHCH2)3, by 1.14 eV an atom. The model keeps such atoms on top, for another dose to remove, so a real film may be less pure, or that solid. As the precursor lands, a ligand already lets go of much of its hold on the metal, so its binding includes that, and its first barriers aren't those of the whole molecule. Whether a search finds such a form is partly chance, and can make similar precursors' binding differ by over 2 eV. The precursor's carbon has no sink in the model's main runs, so any that stays shuts the face, and limits the growth by assumption. A lack of deposition by the precursor alone, or a window's upper end, is therefore no sign that it's stable.", "r²SCAN+rVV10": 0.0, "optB88-vdW": 50.0, "RPBE": 0.0}, {"member": "NH3 and then H2", "note": "With shared crowding, 0 K. The precursor's own deposition leaves 0 K of rev-vdW-DF2's window if its carbon can also become graphite with no barrier. At 375 °C rev-vdW-DF2 favours solid C after Ir(CH2CHCH2)3, by 1.14 eV an atom. The model keeps such atoms on top, for another dose to remove, so a real film may be less pure, or that solid. As the precursor lands, a ligand already lets go of much of its hold on the metal, so its binding includes that, and its first barriers aren't those of the whole molecule. Whether a search finds such a form is partly chance, and can make similar precursors' binding differ by over 2 eV. The precursor's carbon has no sink in the model's main runs, so any that stays shuts the face, and limits the growth by assumption. A lack of deposition by the precursor alone, or a window's upper end, is therefore no sign that it's stable.", "optB88-vdW": 50.0, "RPBE": 0.0}, {"member": "O2", "note": "With shared crowding, 25 K. The precursor's own deposition leaves 25 K of rev-vdW-DF2's window if its carbon can also become graphite with no barrier. The model keeps such atoms on top, for another dose to remove, so a real film may be less pure, or that solid. As the precursor lands, a ligand already lets go of much of its hold on the metal, so its binding includes that, and its first barriers aren't those of the whole molecule. Whether a search finds such a form is partly chance, and can make similar precursors' binding differ by over 2 eV. The precursor's carbon has no sink in the model's main runs, so any that stays shuts the face, and limits the growth by assumption. A lack of deposition by the precursor alone, or a window's upper end, is therefore no sign that it's stable. IrO2 or IrO3 leaves as fast as its vapour pressure in the model allows at 325 to 650 °C in rev-vdW-DF2; 500 to 650 °C in r²SCAN+rVV10; 325 to 650 °C in optB88-vdW. That rate is an upper bound, and the pressure can be several powers of ten off, so any etching, onset or end of growth there is unsure. Up to 400 °C the film is etched as IrO3 in only some functionals (400 °C in rev-vdW-DF2; 50 to 400 °C in RPBE), so that may be their error. At 50 °C that gas's vapour pressure is about 1e-21 Pa in rev-vdW-DF2, 1e-30 Pa in r²SCAN+rVV10, 1e-22 Pa in optB88-vdW and 1e2 Pa in RPBE.", "RPBE": 0.0}, {"member": "O2 and then CH3OH", "note": "With shared crowding, 50 K. The precursor's own deposition leaves 75 K of rev-vdW-DF2's window if its carbon can also become graphite with no barrier. The model keeps such atoms on top, for another dose to remove, so a real film may be less pure, or that solid. As the precursor lands, a ligand already lets go of much of its hold on the metal, so its binding includes that, and its first barriers aren't those of the whole molecule. Whether a search finds such a form is partly chance, and can make similar precursors' binding differ by over 2 eV. The precursor's carbon has no sink in the model's main runs, so any that stays shuts the face, and limits the growth by assumption. A lack of deposition by the precursor alone, or a window's upper end, is therefore no sign that it's stable. IrO2 or IrO3 leaves as fast as its vapour pressure in the model allows at 325 to 650 °C in rev-vdW-DF2; 500 to 650 °C in r²SCAN+rVV10; 325 to 650 °C in optB88-vdW. That rate is an upper bound, and the pressure can be several powers of ten off, so any etching, onset or end of growth there is unsure. Up to 400 °C the film is etched as IrO3 in only some functionals (375 to 400 °C in rev-vdW-DF2; 400 °C in optB88-vdW; 50 to 400 °C in RPBE), so that may be their error. At 50 °C that gas's vapour pressure is about 1e-21 Pa in rev-vdW-DF2, 1e-30 Pa in r²SCAN+rVV10, 1e-22 Pa in optB88-vdW and 1e2 Pa in RPBE.", "RPBE": 0.0}, {"member": "O2 and then H2", "note": "With shared crowding, 150 K. The model keeps such atoms on top, for another dose to remove, so a real film may be less pure, or that solid. As the precursor lands, a ligand already lets go of much of its hold on the metal, so its binding includes that, and its first barriers aren't those of the whole molecule. Whether a search finds such a form is partly chance, and can make similar precursors' binding differ by over 2 eV. The precursor's carbon has no sink in the model's main runs, so any that stays shuts the face, and limits the growth by assumption. A lack of deposition by the precursor alone, or a window's upper end, is therefore no sign that it's stable. IrO2 or IrO3 leaves as fast as its vapour pressure in the model allows at 325 to 650 °C in rev-vdW-DF2; 500 to 650 °C in r²SCAN+rVV10; 325 to 650 °C in optB88-vdW. That rate is an upper bound, and the pressure can be several powers of ten off, so any etching, onset or end of growth there is unsure. At 50 °C in rev-vdW-DF2 the cycles don't settle, but swing, and their mean is given. Such swings need the model's uniform layer, and may not be real. Up to 400 °C the film is etched as IrO3 in only some functionals (375 to 400 °C in rev-vdW-DF2; 400 °C in optB88-vdW; 50 to 400 °C in RPBE), so that may be their error. At 50 °C that gas's vapour pressure is about 1e-21 Pa in rev-vdW-DF2, 1e-30 Pa in r²SCAN+rVV10, 1e-22 Pa in optB88-vdW and 1e2 Pa in RPBE.", "r²SCAN+rVV10": 250.0, "RPBE": 0.0}, {"member": "O2 and then NH3", "note": "With shared crowding, 0 K. The precursor's own deposition leaves 50 K of rev-vdW-DF2's window if its carbon can also become graphite with no barrier. At 250 °C rev-vdW-DF2 favours solid C after Ir(CH2CHCH2)3, by 1.05 eV an atom; and IrO2 after O2, by 0.46 eV an atom. The model keeps such atoms on top, for another dose to remove, so a real film may be less pure, or that solid. As the precursor lands, a ligand already lets go of much of its hold on the metal, so its binding includes that, and its first barriers aren't those of the whole molecule. Whether a search finds such a form is partly chance, and can make similar precursors' binding differ by over 2 eV. The precursor's carbon has no sink in the model's main runs, so any that stays shuts the face, and limits the growth by assumption. A lack of deposition by the precursor alone, or a window's upper end, is therefore no sign that it's stable. IrO2 or IrO3 leaves as fast as its vapour pressure in the model allows at 325 to 650 °C in rev-vdW-DF2; 500 to 650 °C in r²SCAN+rVV10; 325 to 650 °C in optB88-vdW. That rate is an upper bound, and the pressure can be several powers of ten off, so any etching, onset or end of growth there is unsure. Such swings need the model's uniform layer, and may not be real. Up to 400 °C the film is etched as IrO3 in only some functionals (375 to 400 °C in rev-vdW-DF2; 400 °C in optB88-vdW; 50 to 400 °C in RPBE), so that may be their error. At 50 °C that gas's vapour pressure is about 1e-21 Pa in rev-vdW-DF2, 1e-30 Pa in r²SCAN+rVV10, 1e-22 Pa in optB88-vdW and 1e2 Pa in RPBE.", "RPBE": 0.0}, {"member": "O3", "note": "With shared crowding, 50 K. The precursor's own deposition leaves 50 K of rev-vdW-DF2's window if its carbon can also become graphite with no barrier. The model keeps such atoms on top, for another dose to remove, so a real film may be less pure, or that solid. As the precursor lands, a ligand already lets go of much of its hold on the metal, so its binding includes that, and its first barriers aren't those of the whole molecule. Whether a search finds such a form is partly chance, and can make similar precursors' binding differ by over 2 eV. The precursor's carbon has no sink in the model's main runs, so any that stays shuts the face, and limits the growth by assumption. A lack of deposition by the precursor alone, or a window's upper end, is therefore no sign that it's stable. IrO2 or IrO3 leaves as fast as its vapour pressure in the model allows at 325 to 350 and 425 to 650 °C in rev-vdW-DF2; 500 to 650 °C in r²SCAN+rVV10; 325 to 650 °C in optB88-vdW. That rate is an upper bound, and the pressure can be several powers of ten off, so any etching, onset or end of growth there is unsure. Up to 400 °C the film is etched as IrO3 in only some functionals (50 to 400 °C in RPBE), so that may be their error. At 50 °C that gas's vapour pressure is about 1e-21 Pa in rev-vdW-DF2, 1e-30 Pa in r²SCAN+rVV10, 1e-22 Pa in optB88-vdW and 1e2 Pa in RPBE. Near or below the simulated amounts of O*, DFT's layers rebuild the face or react, so their saturation is unsure, and a real face may go on reacting.", "rev-vdW-DF2": 250.0, "r²SCAN+rVV10": 150.0, "optB88-vdW": 250.0, "RPBE": 0.0}, {"member": "O3 and then H2", "note": "The precursor's own deposition leaves 75 K of rev-vdW-DF2's window if its carbon can also become graphite with no barrier. At 250 °C rev-vdW-DF2 favours solid C after Ir(CH2CHCH2)3, by 1.07 eV an atom; and IrO2 after O3, by 1.05 eV an atom. The model keeps such atoms on top, for another dose to remove, so a real film may be less pure, or that solid. As the precursor lands, a ligand already lets go of much of its hold on the metal, so its binding includes that, and its first barriers aren't those of the whole molecule. Whether a search finds such a form is partly chance, and can make similar precursors' binding differ by over 2 eV. The precursor's carbon has no sink in the model's main runs, so any that stays shuts the face, and limits the growth by assumption. A lack of deposition by the precursor alone, or a window's upper end, is therefore no sign that it's stable. IrO2 or IrO3 leaves as fast as its vapour pressure in the model allows at 325 to 350 and 425 to 650 °C in rev-vdW-DF2; 500 to 650 °C in r²SCAN+rVV10; 325 to 650 °C in optB88-vdW. That rate is an upper bound, and the pressure can be several powers of ten off, so any etching, onset or end of growth there is unsure. Up to 400 °C the film is etched as IrO3 in only some functionals (400 °C in rev-vdW-DF2; 400 °C in optB88-vdW; 50 to 400 °C in RPBE), so that may be their error. At 50 °C that gas's vapour pressure is about 1e-21 Pa in rev-vdW-DF2, 1e-30 Pa in r²SCAN+rVV10, 1e-22 Pa in optB88-vdW and 1e2 Pa in RPBE.", "optB88-vdW": 250.0, "RPBE": 0.0}, {"member": "chd", "note": "As the precursor lands, a ligand already lets go of much of its hold on the metal, so its binding includes that, and its first barriers aren't those of the whole molecule. Whether a search finds such a form is partly chance, and can make similar precursors' binding differ by over 2 eV. The precursor's carbon has no sink in the model's main runs, so any that stays shuts the face, and limits the growth by assumption. A lack of deposition by the precursor alone, or a window's upper end, is therefore no sign that it's stable.", "rev-vdW-DF2": 0.0, "r²SCAN+rVV10": 25.0, "optB88-vdW": 0.0, "RPBE": 0.0}]}]}